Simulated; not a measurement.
{"series": "Selective deposition: MoCl₅ [molybdenum pentachloride] on a layer of imidazole on each surface", "what_changes": "the surface", "about": "These values are gathered from the members' own records, and the series may have further members that aren't given here. A pair of members is compared in the methods that have both. The methods disagree on it if two put it in opposite orders, each by more than any stated margin, and it's otherwise too close to tell if one is within that margin. Signs are counted likewise. A percentage is null where the mean size is within the margin. Agreement between methods doesn't show that they're right.", "quantities": [{"quantity": "the whole precursor's adsorption energy on the full layer, in eV", "methods_and_checks": ["Plane-wave PAW DFT on slabs in the DFT code. Learned potentials proposed the structures, r²SCAN+rVV10 converged them, and any other method is a single point on those. Energies have no zero-point terms. Each member has the fastest of its searched reactions, by transition-state theory at 250 °C and 10 Pa, so the sort can change along the series. A product can fall back until its by-product leaves, or until a further step uses it up, which is assumed to take a second. An H atom that splits off an arriving molecule on a metal is assumed not to return. The layer is one packing in a small periodic cell, on an ideal slab, and a missing molecule repeats in every cell. A real layer has a range of gaps, and boundaries and dirt, and can spread aside to make room. A co-reactant can also change it, as by hydrolysing a silane's remaining ligands. So these numbers don't say whether a real film grows. No barrier in a layer has been checked against a measurement. Forty cases on layers were searched again, from another seed and with twice the effort. In r²SCAN+rVV10, 76 bound states moved by 0.06 eV on average (5% of the binding), and three were lower by 0.2 to 0.9 eV. 126 reactions' tops moved by 0.15 eV (13% of their mean distance from the gas's level): 12 were lower by 0.2 to 1.3 eV, and 14 higher by 0.2 to 1.0. So the fastest rate at 250 °C moved over a hundredfold on 17 of 75 faces. Both searches share their potentials and their rules for sites, and can miss the same path. These are calculated steps on ideal slabs, and no forecast of whether or where a film grows, even where the methods agree. A rule that we built on such steps called 22 of 50 published cases of selective deposition rightly (44%), where always saying “no selectivity” gets 25."], "members": [{"member": "bare Mo(110)", "note": "It's held by a transfer of charge, with no bond, and so this depends on its coverage.", "r²SCAN+rVV10": -3.98, "rev-vdW-DF2": -3.24, "optB88-vdW": -3.6}, {"member": "bare TiN(100)", "note": "No sound bound state of the whole precursor was found, but a pose reacted as DFT relaxed it."}, {"member": "bare W(110)", "note": "It's held by a transfer of charge, with no bond, and so this depends on its coverage.", "r²SCAN+rVV10": -3.52, "rev-vdW-DF2": -2.99, "optB88-vdW": -3.28}], "agreement": {"margin": 0.1, "all methods": {"on_each_member's_sign": {"agree": 2, "disagree": 0}, "on_each_pair's_order": {"agree": 1, "disagree": 0}}, "rev-vdW-DF2 against r²SCAN+rVV10": {"on_each_member's_sign": {"agree": 2, "disagree": 0}, "on_each_pair's_order": {"agree": 1, "disagree": 0}, "mean_difference": 0.635, "mean_absolute_difference_as_percent_of_the_mean_size": 16.9, "mean_absolute_difference_in_changes_between_members_as_percent_of_their_mean_size": 45.7}, "optB88-vdW against r²SCAN+rVV10": {"on_each_member's_sign": {"agree": 2, "disagree": 0}, "on_each_pair's_order": {"agree": 1, "disagree": 0}, "mean_difference": 0.31, "mean_absolute_difference_as_percent_of_the_mean_size": 8.3, "mean_absolute_difference_in_changes_between_members_as_percent_of_their_mean_size": 30.4}}}, {"quantity": "the energy of the fastest reaction's top on the full layer, from the reactants, in eV", "methods_and_checks": ["Plane-wave PAW DFT on slabs in the DFT code. Learned potentials proposed the structures, r²SCAN+rVV10 converged them, and any other method is a single point on those. Energies have no zero-point terms. Each member has the fastest of its searched reactions, by transition-state theory at 250 °C and 10 Pa, so the sort can change along the series. A product can fall back until its by-product leaves, or until a further step uses it up, which is assumed to take a second. An H atom that splits off an arriving molecule on a metal is assumed not to return. The layer is one packing in a small periodic cell, on an ideal slab, and a missing molecule repeats in every cell. A real layer has a range of gaps, and boundaries and dirt, and can spread aside to make room. A co-reactant can also change it, as by hydrolysing a silane's remaining ligands. So these numbers don't say whether a real film grows. No barrier in a layer has been checked against a measurement. Forty cases on layers were searched again, from another seed and with twice the effort. In r²SCAN+rVV10, 76 bound states moved by 0.06 eV on average (5% of the binding), and three were lower by 0.2 to 0.9 eV. 126 reactions' tops moved by 0.15 eV (13% of their mean distance from the gas's level): 12 were lower by 0.2 to 1.3 eV, and 14 higher by 0.2 to 1.0. So the fastest rate at 250 °C moved over a hundredfold on 17 of 75 faces. Both searches share their potentials and their rules for sites, and can miss the same path. These are calculated steps on ideal slabs, and no forecast of whether or where a film grows, even where the methods agree. A rule that we built on such steps called 22 of 50 published cases of selective deposition rightly (44%), where always saying “no selectivity” gets 25."], "members": [{"member": "bare Mo(110)", "note": "MoCl₅ → MoCl₄* + Cl*.", "r²SCAN+rVV10": -2.25, "rev-vdW-DF2": -1.51, "optB88-vdW": -1.64}, {"member": "bare TiN(100)", "note": "MoCl₅ → its products* (Mo–Cl parted). It's taken to have no barrier, which DFT didn't test."}, {"member": "bare W(110)", "note": "[C₃H₂N₂]H* + MoCl₅ → [C₃H₂N₂]MoCl₄* + HCl, where the inhibitor's group is in square brackets. Its top is a constrained structure, and no saddle.", "r²SCAN+rVV10": -1.38, "rev-vdW-DF2": -0.48, "optB88-vdW": -0.64}], "agreement": {"margin": 0.1, "all methods": {"on_each_member's_sign": {"agree": 2, "disagree": 0}, "on_each_pair's_order": {"agree": 1, "disagree": 0}}, "rev-vdW-DF2 against r²SCAN+rVV10": {"on_each_member's_sign": {"agree": 2, "disagree": 0}, "on_each_pair's_order": {"agree": 1, "disagree": 0}, "mean_difference": 0.82, "mean_absolute_difference_as_percent_of_the_mean_size": 45.2, "mean_absolute_difference_in_changes_between_members_as_percent_of_their_mean_size": 18.4}, "optB88-vdW against r²SCAN+rVV10": {"on_each_member's_sign": {"agree": 2, "disagree": 0}, "on_each_pair's_order": {"agree": 1, "disagree": 0}, "mean_difference": 0.675, "mean_absolute_difference_as_percent_of_the_mean_size": 37.2, "mean_absolute_difference_in_changes_between_members_as_percent_of_their_mean_size": 14.9}}}, {"quantity": "the whole precursor's adsorption energy on the layer with one molecule missing, in eV", "methods_and_checks": ["Plane-wave PAW DFT on slabs in the DFT code. Learned potentials proposed the structures, r²SCAN+rVV10 converged them, and any other method is a single point on those. Energies have no zero-point terms. Each member has the fastest of its searched reactions, by transition-state theory at 250 °C and 10 Pa, so the sort can change along the series. A product can fall back until its by-product leaves, or until a further step uses it up, which is assumed to take a second. An H atom that splits off an arriving molecule on a metal is assumed not to return. The layer is one packing in a small periodic cell, on an ideal slab, and a missing molecule repeats in every cell. A real layer has a range of gaps, and boundaries and dirt, and can spread aside to make room. A co-reactant can also change it, as by hydrolysing a silane's remaining ligands. So these numbers don't say whether a real film grows. No barrier in a layer has been checked against a measurement. Forty cases on layers were searched again, from another seed and with twice the effort. In r²SCAN+rVV10, 76 bound states moved by 0.06 eV on average (5% of the binding), and three were lower by 0.2 to 0.9 eV. 126 reactions' tops moved by 0.15 eV (13% of their mean distance from the gas's level): 12 were lower by 0.2 to 1.3 eV, and 14 higher by 0.2 to 1.0. So the fastest rate at 250 °C moved over a hundredfold on 17 of 75 faces. Both searches share their potentials and their rules for sites, and can miss the same path. These are calculated steps on ideal slabs, and no forecast of whether or where a film grows, even where the methods agree. A rule that we built on such steps called 22 of 50 published cases of selective deposition rightly (44%), where always saying “no selectivity” gets 25."], "members": [{"member": "bare Mo(110)", "note": "It's held by a transfer of charge, with no bond, and so this depends on its coverage.", "r²SCAN+rVV10": -4.36, "rev-vdW-DF2": -3.49, "optB88-vdW": -3.79}, {"member": "bare TiN(100)", "r²SCAN+rVV10": -4.78, "rev-vdW-DF2": -4.08, "optB88-vdW": -4.33}, {"member": "bare W(110)", "note": "It's held by a transfer of charge, with no bond, and so this depends on its coverage.", "r²SCAN+rVV10": -4.12, "rev-vdW-DF2": -3.34, "optB88-vdW": -3.61}], "agreement": {"margin": 0.1, "all methods": {"on_each_member's_sign": {"agree": 3, "disagree": 0}, "on_each_pair's_order": {"agree": 3, "disagree": 0}}, "rev-vdW-DF2 against r²SCAN+rVV10": {"on_each_member's_sign": {"agree": 3, "disagree": 0}, "on_each_pair's_order": {"agree": 3, "disagree": 0}, "mean_difference": 0.783, "mean_absolute_difference_as_percent_of_the_mean_size": 17.7, "mean_absolute_difference_in_changes_between_members_as_percent_of_their_mean_size": 25.8}, "optB88-vdW against r²SCAN+rVV10": {"on_each_member's_sign": {"agree": 3, "disagree": 0}, "on_each_pair's_order": {"agree": 3, "disagree": 0}, "mean_difference": 0.51, "mean_absolute_difference_as_percent_of_the_mean_size": 11.5, "mean_absolute_difference_in_changes_between_members_as_percent_of_their_mean_size": 18.2}}}]}